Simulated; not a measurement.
{"formula": "Cu2HfS3", "space_group": "P2_1/m", "property": "infrared spectrum", "method": {"name": "r²SCAN, from the harmonic vibrations at Γ and the Born charges", "program": "dft", "known_error": "In our tests of r²SCAN on 200 measured infrared and Raman lines of 41 crystals, half of the frequencies were within 1.6% and nine in ten within 7%, soft ones worst, but no intensity was compared with a measurement."}, "notes": ["By symmetry, the optical modes are 12Ag + 6Bg, seen in Raman spectra alone; and 5Au + 10Bu, seen in infrared spectra alone.", "Only a few kinds of bond are examined in naming a mode's motion, so it may also stretch others.", "The lines are at their harmonic, transverse frequencies. Stability away from Γ wasn't calculated. Intensities are areas, averaged over directions and for a mole of the formula as it's written. A relative one has the largest as 100, and is null where symmetry forbids the line. Brackets give the direction of the field that is absorbed. Only the main shares of the kinetic energy are given.", "The values leave out spin–orbit coupling.", "The remaining notes are on the crystal's structure and ground state.", "r²SCAN puts Cu's and Ag's filled d levels too high, so such a compound's gap is typically 0.6 to 1.1 eV too narrow, and can close."], "structure": {"cell": {"a": 6.153, "b": 3.68, "c": 10.117, "beta": 94.22}, "sites": [["Cu", "2e", 0.0537, 0.25, 0.413], ["Cu", "2e", 0.6433, 0.25, 0.2571], ["Hf", "2e", 0.9876, 0.25, 0.8285], ["S", "2e", 0.2062, 0.25, 0.627], ["S", "2e", 0.2773, 0.25, 0.2483], ["S", "2e", 0.7803, 0.25, 0.0539]], "relaxed_in": "r²SCAN", "starting_structure": "a guess, made by putting other elements into another crystal's structure, and relaxing or resizing it with learned potentials"}, "values": {"infrared_active_lines": 15, "strongest_line_cm-1": 167, "its_intensity_km_per_mol": 891, "total_intensity_km_per_mol": 1845, "highest_polar_longitudinal_frequency_cm-1": 401, "lines": [{"frequency_cm-1": 37, "symmetry": "Au (∥ b)", "relative_intensity": 0, "raman_active": false, "kinetic_energy": "Cu 77%, Hf 20%"}, {"frequency_cm-1": 54, "symmetry": "Ag", "relative_intensity": null, "raman_active": true, "kinetic_energy": "Hf 57%, Cu 27%, S 16%"}, {"frequency_cm-1": 54, "symmetry": "Bg", "relative_intensity": null, "raman_active": true, "kinetic_energy": "Hf 69%, Cu 17%"}, {"frequency_cm-1": 60, "symmetry": "Bg", "relative_intensity": null, "raman_active": true, "kinetic_energy": "Cu 74%, Hf 19%"}, {"frequency_cm-1": 74, "symmetry": "Au (∥ b)", "relative_intensity": 3, "raman_active": false, "kinetic_energy": "Cu 77%"}, {"frequency_cm-1": 76, "symmetry": "Bu (⊥ b)", "relative_intensity": 0, "raman_active": false, "kinetic_energy": "Cu 65%, Hf 21%"}, {"frequency_cm-1": 89, "symmetry": "Ag", "relative_intensity": null, "raman_active": true, "kinetic_energy": "Cu 63%, Hf 27%"}, {"frequency_cm-1": 97, "symmetry": "Ag", "relative_intensity": null, "raman_active": true, "kinetic_energy": "Cu 44%, Hf 44%"}, {"frequency_cm-1": 98, "symmetry": "Bg", "relative_intensity": null, "raman_active": true, "kinetic_energy": "Cu 98%"}, {"frequency_cm-1": 100, "symmetry": "Ag", "relative_intensity": null, "raman_active": true, "kinetic_energy": "Cu 57%, Hf 33%"}, {"frequency_cm-1": 116, "symmetry": "Bu (⊥ b)", "relative_intensity": 7, "raman_active": false, "kinetic_energy": "Cu 64%, Hf 32%"}, {"frequency_cm-1": 122, "symmetry": "Ag", "relative_intensity": null, "raman_active": true, "kinetic_energy": "Cu 82%"}, {"frequency_cm-1": 132, "symmetry": "Bu (⊥ b)", "relative_intensity": 2, "raman_active": false, "kinetic_energy": "Cu 74%"}, {"frequency_cm-1": 153, "symmetry": "Bu (⊥ b)", "relative_intensity": 0, "raman_active": false, "kinetic_energy": "Cu 84%"}, {"frequency_cm-1": 155, "symmetry": "Ag", "relative_intensity": null, "raman_active": true, "kinetic_energy": "Cu 84%"}, {"frequency_cm-1": 167, "symmetry": "Au (∥ b)", "relative_intensity": 100, "raman_active": false, "kinetic_energy": "S 76%, Hf 21%"}, {"frequency_cm-1": 189, "symmetry": "Bg", "relative_intensity": null, "raman_active": true, "kinetic_energy": "S 87%"}, {"frequency_cm-1": 225, "symmetry": "Au (∥ b)", "relative_intensity": 3, "raman_active": false, "kinetic_energy": "S 91%", "motion": "stretches Cu–S"}, {"frequency_cm-1": 235, "symmetry": "Bg", "relative_intensity": null, "raman_active": true, "kinetic_energy": "S 99%"}, {"frequency_cm-1": 238, "symmetry": "Au (∥ b)", "relative_intensity": 0, "raman_active": false, "kinetic_energy": "S 97%"}, {"frequency_cm-1": 239, "symmetry": "Bu (⊥ b)", "relative_intensity": 0, "raman_active": false, "kinetic_energy": "S 86%", "motion": "stretches Cu–S"}, {"frequency_cm-1": 244, "symmetry": "Ag", "relative_intensity": null, "raman_active": true, "kinetic_energy": "S 91%", "motion": "stretches Cu–S"}, {"frequency_cm-1": 252, "symmetry": "Bu (⊥ b)", "relative_intensity": 42, "raman_active": false, "kinetic_energy": "S 76%, Cu 17%", "motion": "stretches Cu–S"}, {"frequency_cm-1": 255, "symmetry": "Bg", "relative_intensity": null, "raman_active": true, "kinetic_energy": "S 91%", "motion": "stretches Cu–S"}, {"frequency_cm-1": 262, "symmetry": "Bu (⊥ b)", "relative_intensity": 23, "raman_active": false, "kinetic_energy": "S 73%, Hf 20%"}, {"frequency_cm-1": 271, "symmetry": "Ag", "relative_intensity": null, "raman_active": true, "kinetic_energy": "S 79%, Cu 20%", "motion": "stretches Cu–S"}, {"frequency_cm-1": 278, "symmetry": "Ag", "relative_intensity": null, "raman_active": true, "kinetic_energy": "S 84%"}, {"frequency_cm-1": 290, "symmetry": "Bu (⊥ b)", "relative_intensity": 17, "raman_active": false, "kinetic_energy": "S 94%"}, {"frequency_cm-1": 327, "symmetry": "Ag", "relative_intensity": null, "raman_active": true, "kinetic_energy": "S 90%", "motion": "stretches Cu–S"}, {"frequency_cm-1": 345, "symmetry": "Ag", "relative_intensity": null, "raman_active": true, "kinetic_energy": "S 93%", "motion": "stretches Cu–S"}, {"frequency_cm-1": 346, "symmetry": "Bu (⊥ b)", "relative_intensity": 4, "raman_active": false, "kinetic_energy": "S 95%", "motion": "stretches Cu–S"}, {"frequency_cm-1": 396, "symmetry": "Ag", "relative_intensity": null, "raman_active": true, "kinetic_energy": "S 92%", "motion": "stretches Cu–S"}, {"frequency_cm-1": 398, "symmetry": "Bu (⊥ b)", "relative_intensity": 6, "raman_active": false, "kinetic_energy": "S 92%", "motion": "stretches Cu–S"}]}, "ground_state": {"method": "r²SCAN", "program": "dft", "energy_above_hull_meV_per_atom": 0, "magnetic_order": "none"}, "notes_on_the_results": {"notes": ["The Born charges, as means over directions and each element's atoms, are 0.56 for Cu, 5.05 for Hf and −2.06 for S. A line's dipole needn't follow from the mean Born charges, since their principal values run from 0.24 to 0.86 for Cu, from 3.22 to 6.69 for Hf and from −3.22 to −0.81 for S."]}, "run_times": {"this_property": ["r²SCAN DFPT Γ-point phonons, permittivity and Born charges with their ground state (12 atoms, 100 k-points, further k-points of its own for the field's response): 2.6 min on 16 vCPUs (Intel Xeon)."]}}